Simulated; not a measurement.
{"formula": "Ca4Rh4Si3", "space_group": "C2/c", "property": "plasma frequency and Fermi velocity", "method": {"name": "r²SCAN", "program": "The DFT code and BoltzTraP2 26.3.1", "known_error": "In our tests on 28 metals, its plasma frequencies missed the measured ones by 13% in the median and were mostly too high, most of all in the magnets Fe and FeSn, at 1.7 and 2.6 times the measured."}, "notes": ["BoltzTraP2 interpolated the bands from 3094 irreducible k-points. The sums over the Fermi surface are at 300 K, without spin–orbit coupling. The plasma frequency is Drude's, unscreened. All electrons are taken to have one mean free path λ, which isn't calculated. Correlations that make electrons heavier are left out."], "values": {"plasma_frequency_eV": 2.22, "rms_fermi_velocity_1e5_m_per_s": 2.74, "resistivity_times_mean_free_path_1e-16_ohm_m2": 30.2, "lowest_plasma_frequency_eV": 1.75, "highest_plasma_frequency_eV": 2.84, "resistivity_times_mean_free_path_along_best_axis_1e-16_ohm_m2": 21.7, "resistivity_times_mean_free_path_along_worst_axis_1e-16_ohm_m2": 38.3}, "structure": {"cell": {"a": 20.528, "b": 5.725, "c": 7.523, "beta": 107.68}, "sites": [["Ca", "8f", 0.0684, 0.1356, 0.1687], ["Ca", "8f", 0.1711, 0.3786, 0.9137], ["Rh", "8f", 0.0612, 0.3611, 0.527], ["Rh", "8f", 0.2212, 0.1334, 0.3162], ["Si", "4e", 0, 0.5887, 0.25], ["Si", "8f", 0.1745, 0.14, 0.5663]], "relaxed_in": "r²SCAN", "starting_structure": "a guess, made by putting other elements into another crystal's structure, and relaxing or resizing it with learned potentials"}, "ground_state": {"method": "r²SCAN", "program": "dft", "energy_above_hull_meV_per_atom": 0, "magnetic_order": "none"}, "notes_on_the_results": {"notes": ["The plasma frequency is 2.84 eV at 18° from c, 1.92 along b and 1.75 at 18° from the normal to the bc plane, with a root mean square of 2.22. On their own k-mesh, these sums have 0.48 states per eV and atom at the Fermi level.", "The resistivity times λ is 21.7 × 10⁻¹⁶ Ω m² at 18° from c, 36.7 along b and 38.3 at 18° from the normal to the bc plane, with a harmonic mean of 30.2."]}, "run_times": {"this_property": ["r²SCAN single point with band energies, 13 runs (22 atoms, 120 k-points): from 21 s (bands at 58 k-points) to 1.7 min (bands at 320 k-points) on 16 vCPUs, summing to 13 min.", "BoltzTraP2, band interpolation and Boltzmann transport, 5 runs (22 atoms): from 2 s (8 bands, 58 irreducible k-points) to 41 s (9 bands, 3,094 irreducible k-points) on 4 vCPUs (Intel Xeon), summing to 54 s.", "Together these used 3.5 vCPU-hours."]}}